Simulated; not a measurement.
{"formula": "AlCrSe3", "space_group": "Pnma", "property": "orbital make-up of the electronic states", "method": {"name": "r²SCAN, with Löwdin's projections of the states", "program": "our DFT code", "known_error": "In our tests on 61 crystals, our DFT code and VASP agreed within 0.05 eV on a centre and 1 point on a share nine times in ten, but another choice of orbitals often changes a share by 10 to 60% of itself, and typically moves a centre by 0.1 eV, or by 0.3 for an early metal's d and 0.7 for a metal's p."}, "notes": ["Our DFT code projects the states on free atoms' orbitals, made orthogonal by Löwdin's method, and our own script averages over energy, so counts and shares are approximate.", "A shell's centre is the mean energy of the middle 80% of its filled states, over all its element's atoms, and its marks are the means around their 10% and 90% points. Its count includes its share of the bonds, so a formally empty shell has one too.", "Energies are from the valence-band top, and states are counted down to −17 eV. A shell may have gaps between its marks, so its centre is a mean and needn't be a level. Weight in a distant band can pull a mark far out, and the centre too.", "The shares of the highest filled and the lowest empty state are means over any states that are degenerate with them. Those within 0.3 eV can differ, since a flatter band nearby can outweigh that state.", "The rest of the states lies in shells that aren't named, such as most elements' outer s, or in no orbital, as between the atoms. Most metals' empty p shells aren't projected on, so their neighbours' counts and shares take in part of that weight.", "These states are calculated without spin–orbit coupling, which would split Se 4p.", "The remaining notes are on the crystal's structure and ground state.", "r²SCAN can choose the wrong magnetic order, or give one to a crystal that really has none."], "caution": "The crystal's structure or ground state is in some doubt; see the notes after the results.", "structure": {"cell": {"a": 10.248, "b": 3.756, "c": 12.445}, "sites": [["Al", "4c", 0.2324, 0.25, 0.2072], ["Cr", "4c", 0.4038, 0.25, 0.8897], ["Se", "4c", 0.2656, 0.25, 0.3947], ["Se", "4c", 0.4077, 0.25, 0.6802], ["Se", "4c", 0.4252, 0.25, 0.0961]], "relaxed_in": "r²SCAN", "starting_structure": "a guess, made by putting other elements into another crystal's structure, and relaxing or resizing it with learned potentials"}, "values": {"filled_shells": {"Al 3p": {"electrons_per_atom": 1.7, "centre_eV": null, "lower_mark_eV": null, "upper_mark_eV": -1.7}, "Cr 3d": {"electrons_per_atom": 4.7, "centre_eV": -1.82, "lower_mark_eV": -4.1, "upper_mark_eV": -0.8}, "Se 4p": {"electrons_per_atom": 4.6, "centre_eV": -2.41, "lower_mark_eV": -4.7, "upper_mark_eV": -0.7}}, "shares_within_0.3_eV_of_the_valence_band_top_percent": {"Se 4p": 82, "Cr 3d": 14, "Al 3p": 1, "the rest": 3}, "shares_within_0.3_eV_of_the_conduction_band_bottom_percent": {"Cr 3d": 54, "Se 4p": 32, "Al 3p": 4, "the rest": 10}, "shares_of_the_highest_filled_state_percent": {"Se 4p": 98, "the rest": 2}, "shares_of_the_lowest_empty_state_percent": {"Cr 3d": 57, "Se 4p": 28, "Al 3p": 2, "the rest": 13}, "other_spins_edge_below_the_valence_band_top_eV": 0.08, "other_spins_edge_above_the_conduction_band_bottom_eV": 0.73, "top_and_bottom_have_opposite_spins": false}, "ground_state": {"method": "r²SCAN", "program": "our DFT code", "energy_above_hull_meV_per_atom": 0, "magnetic_order": "ferromagnetic", "kind_of_order_is_decided_in_this_method": false}, "notes_on_the_results": {"notes": ["Part of Al 3p lies far down, among the s bands, which pull its lower mark down to −12.9 eV, and can pull its centre too, which comes out at −6.12 eV, so neither is given as a value.", "The remaining notes are on the crystal's structure and ground state.", "The magnetic order is undecided, since the lowest states are too close to rank with confidence.", "Without a U, the gap in r²SCAN of a compound with moments on an open d shell can be several times too narrow."]}, "run_times": {"this_property": ["Our DFT code, r²SCAN single point with density of states (20 atoms, 63 k-points, 450-point k-mesh for the density of states, spin-polarised): 1.7 min on 16 vCPUs (AMD EPYC)."]}}